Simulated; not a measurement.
{"series": "Wet etching by HF₂⁻, with 1 further water molecule: Si(OH)₃ bound to a bridging C", "what_changes": "the group that leaves", "about": "These values are gathered from the members' own records, and the series may have further members that aren't given here. A pair of members is compared in the methods that have both. The methods disagree on it if two put it in opposite orders, each by more than any stated margin, and it's otherwise too close to tell if one is within that margin. Signs are counted likewise. A percentage is null where the mean size is within the margin. Agreement between methods doesn't show that they're right.", "quantities": [{"quantity": "the free-energy barrier at 25 °C, in kJ/mol, as the largest rise from the separate reactants, their complex or an intermediate", "methods_and_checks": ["Each cluster is a free molecule, whose name gives the bond that breaks after a dash, or as atoms 1 and 2 of its SMILES, and one step's rate isn't a film's etch rate. The functionals' values are def2-TZVPD single points by PySCF 2.15.1, in SMD water unless another continuum is named, on B3LYP-D4's structures, which a learned potential proposed, and with B3LYP-D4's vibrations. Any CCSD(T) is Psi4 1.11's DLPNO, with MP2's correction to the basis limit and ωB97M-V's solvation. The separate reactants are the cluster alone, and the etchant with its waters, each at 1 mol/L but for water, which is pure. Every method's barrier is along the path whose top is the lowest found by ωB97M-V, though it may start from a minimum beside that path, and every method's highest free energy is on that same path, which needn't be the lowest by the other methods. These calculations missed their check against measurements. ωB97M-V's barriers are 13 kJ/mol (17%) off on average for molecules in water, and order 49 of 53 clearly different pairs rightly, but its differences are about as far off as the measured ones are large. Against films' etch rates it's 27 kJ/mol (30%) off for Si, Ge and their compounds, and 44 (54%) too low for metals' oxides. It orders only 24 of 35 clear pairs of films rightly, and wrongly makes nitride faster than silica in dilute HF, and Ge slower than Si in H₂O₂.", "The continuum alone hydrates a small ion too weakly, so with few waters the separate reactants lie too high, by tens of kJ/mol where there are none, and the levels above them are too low. The barrier can still be much higher, with so little water to carry a proton or hydrate the group that leaves."], "members": [{"member": "Si(OH)₃–CH₃", "note": "Associative. Its record lists a doubt.", "ωB97M-V": 147.5, "PBE0-D3(BJ)": 153.0, "r²SCAN-D4": 135.2, "LC-ωPBE-D3(BJ)": 159.1, "CCSD(T)": 152.3, "ωB97M-V in C-PCM": 155.1}, {"member": "Si(OH)₃–CH₂SiH₃", "note": "Associative. Its record lists a doubt.", "ωB97M-V": 135.0, "PBE0-D3(BJ)": 137.8, "r²SCAN-D4": 122.9, "LC-ωPBE-D3(BJ)": 151.9, "CCSD(T)": 137.6, "ωB97M-V in C-PCM": 136.9}], "agreement": {"margin": 4.0, "all methods": {"on_each_member's_sign": {"agree": 2, "disagree": 0}, "on_each_pair's_order": {"agree": 1, "disagree": 0}}, "PBE0-D3(BJ) against ωB97M-V": {"on_each_member's_sign": {"agree": 2, "disagree": 0}, "on_each_pair's_order": {"agree": 1, "disagree": 0}, "mean_difference": 4.15, "mean_absolute_difference_as_percent_of_the_mean_size": 2.9, "mean_absolute_difference_in_changes_between_members_as_percent_of_their_mean_size": 21.6}, "r²SCAN-D4 against ωB97M-V": {"on_each_member's_sign": {"agree": 2, "disagree": 0}, "on_each_pair's_order": {"agree": 1, "disagree": 0}, "mean_difference": -12.2, "mean_absolute_difference_as_percent_of_the_mean_size": 8.6, "mean_absolute_difference_in_changes_between_members_as_percent_of_their_mean_size": 1.6}, "LC-ωPBE-D3(BJ) against ωB97M-V": {"on_each_member's_sign": {"agree": 2, "disagree": 0}, "on_each_pair's_order": {"agree": 1, "disagree": 0}, "mean_difference": 14.2, "mean_absolute_difference_as_percent_of_the_mean_size": 10.1, "mean_absolute_difference_in_changes_between_members_as_percent_of_their_mean_size": 42.4}, "CCSD(T) against ωB97M-V": {"on_each_member's_sign": {"agree": 2, "disagree": 0}, "on_each_pair's_order": {"agree": 1, "disagree": 0}, "mean_difference": 3.7, "mean_absolute_difference_as_percent_of_the_mean_size": 2.6, "mean_absolute_difference_in_changes_between_members_as_percent_of_their_mean_size": 17.6}, "ωB97M-V in C-PCM against ωB97M-V": {"on_each_member's_sign": {"agree": 2, "disagree": 0}, "on_each_pair's_order": {"agree": 1, "disagree": 0}, "mean_difference": 4.75, "mean_absolute_difference_as_percent_of_the_mean_size": 3.4, "mean_absolute_difference_in_changes_between_members_as_percent_of_their_mean_size": 45.6}}}, {"quantity": "the path's highest free energy above the separate reactants at 25 °C, in kJ/mol", "methods_and_checks": ["Each cluster is a free molecule, whose name gives the bond that breaks after a dash, or as atoms 1 and 2 of its SMILES, and one step's rate isn't a film's etch rate. The functionals' values are def2-TZVPD single points by PySCF 2.15.1, in SMD water unless another continuum is named, on B3LYP-D4's structures, which a learned potential proposed, and with B3LYP-D4's vibrations. Any CCSD(T) is Psi4 1.11's DLPNO, with MP2's correction to the basis limit and ωB97M-V's solvation. The separate reactants are the cluster alone, and the etchant with its waters, each at 1 mol/L but for water, which is pure. Every method's barrier is along the path whose top is the lowest found by ωB97M-V, though it may start from a minimum beside that path, and every method's highest free energy is on that same path, which needn't be the lowest by the other methods. These calculations missed their check against measurements. ωB97M-V's barriers are 13 kJ/mol (17%) off on average for molecules in water, and order 49 of 53 clearly different pairs rightly, but its differences are about as far off as the measured ones are large. Against films' etch rates it's 27 kJ/mol (30%) off for Si, Ge and their compounds, and 44 (54%) too low for metals' oxides. It orders only 24 of 35 clear pairs of films rightly, and wrongly makes nitride faster than silica in dilute HF, and Ge slower than Si in H₂O₂.", "The continuum alone hydrates a small ion too weakly, so with few waters the separate reactants lie too high, by tens of kJ/mol where there are none, and the levels above them are too low. The barrier can still be much higher, with so little water to carry a proton or hydrate the group that leaves."], "members": [{"member": "Si(OH)₃–CH₃", "ωB97M-V": 147.5, "PBE0-D3(BJ)": 153.0, "r²SCAN-D4": 135.0, "LC-ωPBE-D3(BJ)": 159.1, "CCSD(T)": 152.3, "ωB97M-V in C-PCM": 155.1}, {"member": "Si(OH)₃–CH₂SiH₃", "ωB97M-V": 135.0, "PBE0-D3(BJ)": 137.8, "r²SCAN-D4": 122.3, "LC-ωPBE-D3(BJ)": 151.9, "CCSD(T)": 137.6, "ωB97M-V in C-PCM": 136.9}], "agreement": {"margin": 4.0, "all methods": {"on_each_member's_sign": {"agree": 2, "disagree": 0}, "on_each_pair's_order": {"agree": 1, "disagree": 0}}, "PBE0-D3(BJ) against ωB97M-V": {"on_each_member's_sign": {"agree": 2, "disagree": 0}, "on_each_pair's_order": {"agree": 1, "disagree": 0}, "mean_difference": 4.15, "mean_absolute_difference_as_percent_of_the_mean_size": 2.9, "mean_absolute_difference_in_changes_between_members_as_percent_of_their_mean_size": 21.6}, "r²SCAN-D4 against ωB97M-V": {"on_each_member's_sign": {"agree": 2, "disagree": 0}, "on_each_pair's_order": {"agree": 1, "disagree": 0}, "mean_difference": -12.6, "mean_absolute_difference_as_percent_of_the_mean_size": 8.9, "mean_absolute_difference_in_changes_between_members_as_percent_of_their_mean_size": 1.6}, "LC-ωPBE-D3(BJ) against ωB97M-V": {"on_each_member's_sign": {"agree": 2, "disagree": 0}, "on_each_pair's_order": {"agree": 1, "disagree": 0}, "mean_difference": 14.2, "mean_absolute_difference_as_percent_of_the_mean_size": 10.1, "mean_absolute_difference_in_changes_between_members_as_percent_of_their_mean_size": 42.4}, "CCSD(T) against ωB97M-V": {"on_each_member's_sign": {"agree": 2, "disagree": 0}, "on_each_pair's_order": {"agree": 1, "disagree": 0}, "mean_difference": 3.7, "mean_absolute_difference_as_percent_of_the_mean_size": 2.6, "mean_absolute_difference_in_changes_between_members_as_percent_of_their_mean_size": 17.6}, "ωB97M-V in C-PCM against ωB97M-V": {"on_each_member's_sign": {"agree": 2, "disagree": 0}, "on_each_pair's_order": {"agree": 1, "disagree": 0}, "mean_difference": 4.75, "mean_absolute_difference_as_percent_of_the_mean_size": 3.4, "mean_absolute_difference_in_changes_between_members_as_percent_of_their_mean_size": 45.6}}}]}